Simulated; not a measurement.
{"formula": "K2TaF6", "space_group": "P4_2/mnm", "property": "magnetic ground state among collinear orders", "method": {"name": "r²SCAN", "program": "dft", "known_error": "On insulators without a U in our tests, it told rightly whether a magnet has a net moment or is an antiferromagnet in 124 of 135, missed measured ordered moments by 0.4 μB on average, and gave an order to 9 of 22 that really have none. Its competing phases and elements may have used any of our builds. Put on one zero, their energies agreed within 0.13 meV per atom in nine of ten, but about one magnetic run in fifty ended in another state."}, "notes": ["The moments are spins alone, and a site's is that within a sphere whose radius is about 0.4 of its atom's shortest bond. That holds only a third to three quarters of a 4d or 5d ion's spin.", "The values with spin–orbit coupling rest on a further run, with no atom moved and the spins started along c. All the others leave it out.", "The magnetic orders were compared without spin–orbit coupling, which is strong on Ta, and can change which is lowest."], "caution": "Some of these results are doubtful; see the notes after them.", "structure": {"cell": {"a": 5.592, "c": 11.049}, "sites": [["K", "4e", 0, 0, 0.3373], ["Ta", "2a", 0, 0, 0], ["F", "4f", 0.255, 0.255, 0], ["F", "8j", 0.3226, 0.3226, 0.3741]], "relaxed_in": "r²SCAN", "starting_structure": "a guess, made by putting other elements into a known structure and scaling its cell"}, "values": {"magnetic_order": "ferromagnetic", "kind_of_order_is_decided_in_this_method": false, "net_moment_μB_per_formula_unit": 1.0, "magnetisation_T": 0.067, "site_moments_μB": {"Ta": 0.42}, "with_spin_orbit": {"sizes_of_spin_moments_μB": {"Ta": 0.39}, "net_spin_moment_μB_per_formula_unit": 0.95}, "without_it_on_the_same_k_points": {"sizes_of_spin_moments_μB": {"Ta": 0.42}, "net_spin_moment_μB_per_formula_unit": 1.0}}, "ground_state": {"method": "r²SCAN", "program": "dft", "energy_above_hull_meV_per_atom": 135}, "notes_on_the_results": {"notes": ["The lowest orders that were compared lie within 1 meV per magnetic atom of each other, so in this method the crystal would order only below about 10 K, if at all, unless other pairs of spins couple more strongly.", "Started from a learned potential's guess instead, DFT relaxes the crystal into another form, with space group P4_2/mnm and 18.94 Å³ per atom, which is 17 meV per atom lower, and which the energy above the hull doesn't count. That form is ferromagnetic, with moments of up to 0.37 μB within atomic spheres.", "The magnetic order is undecided, since the lowest states are too close to rank with confidence. One of them has opposed spins and no net moment, and the values are for another.", "This is the lowest state found from six collinear starts. An order that turns over less often, as with two layers up and two down, or unevenly, as with one spin in four, lies closer to parallel spins, at 0.0 meV per Ta with the full k-points, but isn't counted as the best other state.", "Without a U, the gap in r²SCAN of a compound with moments on an open d shell can be several times too narrow."]}}